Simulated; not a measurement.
{"film": "amorphous In–Sn oxide (In:Sn = 1:1)", "defect": "an oxygen vacancy", "series": "Oxygen vacancies in amorphous In–Sn oxide (In:Sn = 1:1), from site to site", "method": "Plane-wave PAW DFT in our DFT code, at the one k-point (¼, ¼, ¼) and at the film's own fixed lattice. r²SCAN found the structures, with the middle of a smooth cutoff at 330 eV in the searches and then at 540 eV. HSE06, DD-PBE0 and HISS are single points at those structures, at 510 eV. DD-PBE0 has 1/ε∞ = 0.252 of exact exchange, by the film's calculated ε∞, and HISS is a double range-separated hybrid. An even number of electrons was relaxed without spin, and then tested for a lower magnetic state in r²SCAN, but in the hybrids only at saddles with a narrow gap. \"HSE06, relaxed\" is no single point, but has each structure converged again in HSE06. At each charge DFT relaxed starting structures about the site, and for a full shell that stayed there a learned potential proposed more. The lowest form at the site was taken, which needn't be the lowest in the cell. Where hops were searched, it then settled, step by step, into any lower minimum that it reaches with its electrons kept, either over less than 0.2 eV or, if that minimum is no hop away, by a way no higher than its lowest hop. Values are for the settled form unless they say otherwise. A vacancy lies at that O site of the perfect film which is left over when all O are matched to those by the least movement, so it can move while trapped electrons stay on some of the same metals. An ionised one often settles at another site, and its main level then includes that move. Annealing, which wasn't done, would let an ionised one find lower sites and the glass close up further about it, and so raise its levels. Where no other start held two electrons, some moved metals or an O by 1 to 3 Å to make room for them, and how fast such a form arises is unknown. A hop moves an O or H by over 1.5 Å to another site, or changes what an H is bonded to. It keeps any trapped electrons at every minimum and saddle on its way, and in r²SCAN has a barrier back of at least 0.15 eV. Its barrier is r²SCAN's highest saddle over the start, with no zero-point energy or correction for images. Where it has several, those within 0.1 eV of that one were tested too, and some lower ones, as where its prefactor is large. Its rate adds the waiting time over any of them that lengthens the wait by a quarter or more in some method. An untested one may still be the slowest. A rate is along that one way, and counts no time in any minimum but the start. A hop's end may fall further. A single hop may be undone, so these aren't the activation energies of diffusion. Climbing-image nudged elastic bands (NEBs) ran towards the likeliest neighbouring minima. A saddle was sought at each hump, and any that converged was relaxed down both sides, until saddles, or NEBs with no hump, joined the two ends, or a few rounds had run. The lowest hops found are given, with each sort of end in turn. Rates are from harmonic transition-state theory with quantum modes and no thermal expansion, times Skodje and Truhlar's tunnelling factor for a parabolic barrier. A prefactor is one saddle's rate divided by exp(−barrier/kT), so it includes the zero-point energy, which the barrier leaves out. Every method's rate has r²SCAN's prefactor, in which any other mode within 15 cm⁻¹ of zero counts as 15. The modes are the whole cell's, at the lower cutoff. Structures and charges are r²SCAN's. A metal counts as bonded to O and to H within 2.65 and 2.45 Å for In and 2.6 and 2.35 Å for Sn. A bond to O is broken or made if it passes that by 0.15 Å on both sides. Coordinates are in Å from the O, the vacant site, the H or the middle of two H.", "film's_making": "The film is modelled by 6 cubic and periodic cells of 154 atoms, with no surface and no hydrogen of their own. They're fully oxidised (In at +3, Sn at +4), so no cation dopes them, and they have no carriers. A learned potential cooled each from a melt, at 30 K/ps from 1,900 to 700 K, at no pressure. Its cations began mixed at random, and cells so small can't show whether they would separate. 1 more of this film's cells was dropped for beginning to crystallise. r²SCAN relaxed the cells to zero pressure, though a cube keeps a shear stress, mostly of 1 to 2 GPa, and aged them: it put a vacancy (neutral, and +2) or a proton at each O, or a hydride beside each metal atom, relaxed, undid that and relaxed again, and kept forms that were over 0.04 eV lower with no O–O or metal–metal bond. A wider search can still find lower ones. A sputtered or ALD film isn't made so, and its structure may differ.", "known_errors": "A random sample of defects was repeated, across some tens of amorphous oxides of In or Sn with various other cations. At the same structures, 55 r²SCAN barriers differed in VASP by 0.04 eV (root mean square; 5% of their mean). Against the RPA at the same structures, 227 barriers differed by 14% of their mean in r²SCAN, 8% in HSE06, 7% in DD-PBE0 and 18% in HISS (root mean squares). On average r²SCAN's were 7% lower, and HISS's 7% higher. The following tests are of the same methods in amorphous In–Ga–Zn oxides, and not in this film. At 34 sites r²SCAN's search was repeated with twice the effort and another seed. Of their 50 lowest barriers, 37 stayed within 0.05 eV. The rest moved by a median of 24%, and three several-fold, mostly as the defect began in another form. At the full cutoff and with opposite finite differences, 12 hops' r²SCAN prefactors moved by 0.08 of a decade (root mean square; 20%), but the harmonic approximation itself wasn't tested. Converged again in cells eight times as large, in r²SCAN at the lower cutoff, 61 barriers moved by 0.10 eV (root mean square; 12% of their mean), and most where the defect rearranges the film widely. Nine more had saddles whose filled level lay over r²SCAN's conduction edge or within 0.3 eV of it, and at least four of those ionised. Even with their electrons kept at the defect, the nine fell by 25% on average (17% in HSE06 at those structures), and two by over 75%. ", "lab_check": "Nothing that this method gives for defects in this film has been checked against measurements. Against six measured amorphous oxides with Sn or Mg, HSE06's gaps were on average 31% too narrow, and HISS's and DD-PBE0's 12 and 15% off (root mean squares). What follows is of the same method in oxides of In, Ga and Zn alone. We found no measured barrier or rate that is known to be this defect's, so these values are unchecked. Models of films' anneals and transistors' drift that were built on like calculations have missed their tests against measurements.", "cell": {"atoms": "In28 Sn28 O98", "side_Å": 12.62, "film's_density_g/cm³": 6.7}, "site": "cell 2, site 64 (In2Sn), an O that was chosen at random, apart from its cell's others, but its defect then led to a lower form of the cell, in which it needn't be a typical one", "charges": [{"charge": "+2", "start": {"vacant_O_site_in_the_perfect_film": {"its_metals_(and_how_many_O_each_has)": "Sn at 2.03 Å (6 O), In at 2.20 Å (5 O), In at 2.21 Å (6 O)", "Bader_charge_e": -1.26, "electron's_potential_energy_over_the_mean_at_O_eV": 0.18}}, "search": "14 relaxations at neighbouring places, 34 NEBs and 42 saddles", "hops": [{"hop": "the vacancy moves", "saddles_on_the_way": 2, "at_the_highest": "a rearrangement on the way", "film's_change": {"furthest_move": "O by 2.25 Å", "move_over_0.5_Å": "4 O, 1 In and 1 Sn", "bonds_broken": "1 In–O and 1 Sn–O", "bonds_made": "3 In–O and 1 Sn–O"}, "saddle": {"its_unstable_mode_moves_most": "In", "moving_O's_metals": "Sn at 2.03 Å (6 O), In at 2.12 Å (6 O), In at 2.63 Å (6 O)", "atoms_within_3.5_Å_of_the_moving_O_xyz": "O 0.00 0.00 0.00; Sn 1.00 0.96 -1.49; In 0.37 0.92 1.87; In -1.70 -2.00 -0.13; O 2.44 -0.47 -0.97; O -1.41 1.90 1.28; O -0.05 0.00 -2.96; O -3.06 -0.40 0.13; O -1.83 -1.58 1.99; O 2.29 2.22 -0.44; O 1.33 -2.52 1.60; Sn -3.03 1.63 0.12; O -1.45 -2.23 -2.19; O -2.42 1.66 -1.81", "imaginary_wavenumber_cm⁻¹": 53}, "end": {"metals_about_the_emptied_site": "InSn2"}, "end_over_the_start_eV": {"r²SCAN": -0.16, "HSE06": -0.12, "DD-PBE0": -0.12, "HISS": -0.1, "HSE06, relaxed": -0.11}, "barrier_eV": {"r²SCAN": 0.3, "HSE06": 0.29, "DD-PBE0": 0.29, "HISS": 0.32, "HSE06, relaxed": 0.29}, "barrier's_range_across_methods": {"eV": 0.03, "percent_of_their_mean": 10}, "zero-point_change_eV": 0.0, "other_saddles_that_slow_it": [{"over_r²SCAN's_highest_eV": {"r²SCAN": -0.1, "HSE06": -0.12, "DD-PBE0": -0.11, "HISS": -0.12}, "imaginary_wavenumber_cm⁻¹": 41, "zero-point_change_eV": 0.01, "prefactor_THz": {"100 °C": 1.1, "250 °C": 1.1, "400 °C": 1.2}}], "rates": {"100 °C": {"prefactor_THz": 3.5, "log10_of_the_rate_per_second": {"r²SCAN": 8.4, "HSE06": 8.6, "DD-PBE0": 8.6, "HISS": 8.2, "HSE06, relaxed": 8.5}, "range_in_decades": 0.4}, "250 °C": {"prefactor_THz": 3.5, "log10_of_the_rate_per_second": {"r²SCAN": 9.5, "HSE06": 9.7, "DD-PBE0": 9.7, "HISS": 9.4, "HSE06, relaxed": 9.6}, "range_in_decades": 0.3}, "400 °C": {"prefactor_THz": 3.5, "log10_of_the_rate_per_second": {"r²SCAN": 10.1, "HSE06": 10.3, "DD-PBE0": 10.2, "HISS": 10.0, "HSE06, relaxed": 10.2}, "range_in_decades": 0.2}}, "notes": ["Its rates count the other saddle given too, while the barrier and the prefactor beside them are those of r²SCAN's highest alone. A height over it is from single points at both saddles, as the search left them, with spin tested only at a narrow gap. Relaxed HSE06 takes HSE06's."]}, {"hop": "the vacancy moves", "saddles_on_the_way": 1, "film's_change": {"furthest_move": "O by 2.38 Å", "move_over_0.5_Å": "1 O and 1 Sn", "bonds_broken": "2 In–O and 2 Sn–O", "bonds_made": "3 In–O and 1 Sn–O"}, "saddle": {"its_unstable_mode_moves_most": "O", "moving_O's_metals": "Sn at 2.03 Å (6 O), In at 2.25 Å (5 O)", "atoms_within_3.5_Å_of_the_moving_O_xyz": "O 0.00 0.00 0.00; Sn -0.19 -0.55 -1.95; In 1.85 -0.55 1.16; Sn -0.87 -1.57 1.91; O 0.80 -2.39 1.02; In -2.12 1.70 -0.37; O 0.47 -0.27 2.69; O -1.86 0.57 -2.04; O -1.43 1.89 1.57; O 1.62 -1.52 -2.01; O -0.83 -2.68 -1.67; O -0.58 3.07 -1.00; O 0.52 1.21 -3.13; Sn 1.15 3.25 -0.08", "imaginary_wavenumber_cm⁻¹": 101}, "end": {"metals_about_the_emptied_site": "InSn2"}, "end_over_the_start_eV": {"r²SCAN": -0.89, "HSE06": -0.63, "DD-PBE0": -0.64, "HISS": -0.42, "HSE06, relaxed": -0.65}, "barrier_eV": {"r²SCAN": 0.4, "HSE06": 0.62, "DD-PBE0": 0.62, "HISS": 0.86, "HSE06, relaxed": 0.61}, "barrier's_range_across_methods": {"eV": 0.46, "percent_of_their_mean": 74}, "zero-point_change_eV": -0.08, "rates": {"100 °C": {"prefactor_THz": 170.0, "log10_of_the_rate_per_second": {"r²SCAN": 8.8, "HSE06": 5.9, "DD-PBE0": 5.8, "HISS": 2.6, "HSE06, relaxed": 6.0}, "range_in_decades": 6.2}, "250 °C": {"prefactor_THz": 120.0, "log10_of_the_rate_per_second": {"r²SCAN": 10.2, "HSE06": 8.1, "DD-PBE0": 8.1, "HISS": 5.8, "HSE06, relaxed": 8.2}, "range_in_decades": 4.4}, "400 °C": {"prefactor_THz": 110.0, "log10_of_the_rate_per_second": {"r²SCAN": 11.0, "HSE06": 9.4, "DD-PBE0": 9.4, "HISS": 7.6, "HSE06, relaxed": 9.5}, "range_in_decades": 3.5}}}, {"hop": "the vacancy moves", "saddles_on_the_way": 2, "film's_change": {"furthest_move": "O by 2.58 Å", "move_over_0.5_Å": "7 O, 4 In and 1 Sn", "bonds_broken": "7 In–O and 1 Sn–O", "bonds_made": "9 In–O and 2 Sn–O"}, "saddle": {"its_unstable_mode_moves_most": "O", "moving_O's_metals": "Sn at 1.90 Å (5 O), In at 2.22 Å (6 O)", "atoms_within_3.5_Å_of_the_moving_O_xyz": "O 0.00 0.00 0.00; Sn 1.06 1.33 0.84; In -2.15 -0.33 0.41; O -1.90 -1.14 -1.48; O 1.57 1.73 -1.34; O 0.57 -0.56 -2.65; In 2.33 -0.29 -1.46; O -1.53 0.09 2.35; O -1.42 -2.38 0.82; In -0.16 1.52 -2.63; O 2.93 0.67 0.48; Sn -0.83 -2.78 -1.09; O 0.70 3.32 0.67; O 0.93 1.86 2.78", "imaginary_wavenumber_cm⁻¹": 105}, "end": {"metals_about_the_emptied_site": "In3"}, "end_over_the_start_eV": {"r²SCAN": -1.36, "HSE06": -1.34, "DD-PBE0": -1.34, "HISS": -1.38, "HSE06, relaxed": -1.33}, "barrier_eV": {"r²SCAN": 0.79, "HSE06": 0.71, "DD-PBE0": 0.72, "HISS": 0.71, "HSE06, relaxed": 0.72}, "barrier's_range_across_methods": {"eV": 0.08, "percent_of_their_mean": 11}, "zero-point_change_eV": 0.02, "rates": {"100 °C": {"prefactor_THz": 1.5, "log10_of_the_rate_per_second": {"r²SCAN": 1.5, "HSE06": 2.6, "DD-PBE0": 2.5, "HISS": 2.6, "HSE06, relaxed": 2.4}, "range_in_decades": 1.1}, "250 °C": {"prefactor_THz": 1.8, "log10_of_the_rate_per_second": {"r²SCAN": 4.6, "HSE06": 5.4, "DD-PBE0": 5.4, "HISS": 5.4, "HSE06, relaxed": 5.3}, "range_in_decades": 0.8}, "400 °C": {"prefactor_THz": 1.9, "log10_of_the_rate_per_second": {"r²SCAN": 6.3, "HSE06": 7.0, "DD-PBE0": 6.9, "HISS": 7.0, "HSE06, relaxed": 6.9}, "range_in_decades": 0.6}}}]}, {"charge": "0", "start": {"vacant_O_site_in_the_perfect_film": {"its_metals_(and_how_many_O_each_has)": "Sn at 2.03 Å (6 O), In at 2.20 Å (5 O), In at 2.21 Å (6 O)", "Bader_charge_e": -1.26, "electron's_potential_energy_over_the_mean_at_O_eV": 0.18}, "trapped_electrons": {"of_the_highest_filled_level": "Sn with 5 O has 35% (and gains 1.00 e)"}}, "search": "15 relaxations at neighbouring places, 9 NEBs and 14 saddles, after pooling with another search in this cell", "ionising": "It can give electrons to the conduction band. In r²SCAN the lowest such way found has its top 0.59 eV over the start. That is only an upper bound, and has no rate, since the band lies well over its true edge at this k-point. That way is lower than any hop that was found at this charge, so in r²SCAN it would probably ionise first.", "hops": [{"hop": "the vacancy moves", "saddles_on_the_way": 1, "film's_change": {"furthest_move": "O by 3.05 Å", "move_over_0.5_Å": "4 O and 1 In", "bonds_broken": "2 In–O and 1 Sn–O", "bonds_made": "4 In–O"}, "saddle": {"its_unstable_mode_moves_most": "O", "moving_O's_metals": "Sn at 1.98 Å (5 O), In at 2.34 Å (5 O), Sn at 2.42 Å (6 O), In at 2.50 Å (6 O)", "atoms_within_3.5_Å_of_the_moving_O_xyz": "O 0.00 0.00 0.00; Sn -1.42 1.37 0.06; In 1.17 0.49 -1.96; Sn 2.19 0.03 1.04; In -0.25 -2.10 1.34; O 1.62 -1.91 0.42; O -0.54 1.80 -1.94; O 0.91 -0.14 2.65; O -1.34 1.89 2.06; O 1.67 -1.76 -2.24", "imaginary_wavenumber_cm⁻¹": 169}, "end": {"trapped_electrons": {"of_the_highest_filled_level": "Sn with 5 O has 32% (and gains 0.95 e)"}, "metals_about_the_emptied_site": "InSn2"}, "end_over_the_start_eV": {"r²SCAN": 0.47, "HSE06": 0.42, "DD-PBE0": 0.43, "HISS": 0.44, "HSE06, relaxed": 0.42}, "barrier_eV": {"r²SCAN": 1.59, "HSE06": 1.72, "DD-PBE0": 1.8, "HISS": 2.21, "HSE06, relaxed": 1.68}, "barrier's_range_across_methods": {"eV": 0.63, "percent_of_their_mean": 35}, "zero-point_change_eV": -0.06, "rates": {"100 °C": {"prefactor_THz": 270.0, "log10_of_the_rate_per_second": {"DD-PBE0": -9.8}}, "250 °C": {"prefactor_THz": 220.0, "log10_of_the_rate_per_second": {"DD-PBE0": -3.0}}, "400 °C": {"prefactor_THz": 210.0, "log10_of_the_rate_per_second": {"DD-PBE0": 0.9}}}, "notes": ["At the saddle, in r²SCAN, HSE06, HISS and relaxed HSE06, the highest filled level lies over the conduction edge or within 0.3 eV of it, so in a larger cell the band may take its electrons.", "At the end, in r²SCAN, the highest filled level lies over the conduction edge or within 0.3 eV of it, so in a larger cell the band may take its electrons."]}], "notes": ["The search went on past any minimum in which its electrons stayed on the same two metals, or in the same lone pair of a Sn, Sb or Ge, and counted that as its own site."]}], "note_on_the_runs": "A run of rough relaxations has up to four, with the time of all and the steps of the longest.", "run_times": ["rough r²SCAN relaxations of a search, in our DFT code, 32 runs (153 atoms): 54 to 1,129 s each on 4 vCPUs (AMD EPYC, Intel Xeon).", "rough r²SCAN bands, with their saddles and descents, in our DFT code, 152 runs (153 atoms): 144 to 3,672 s each on 4 vCPUs (AMD EPYC, Intel Xeon).", "r²SCAN saddle search and single point, in our DFT code, 5 runs (153 atoms): 139 to 706 s each on 8 vCPUs (AMD EPYC, Intel Xeon).", "single points in HSE06, DD-PBE0, HISS, with the search for lower states, in our DFT code, 8 runs (153 atoms): 36 to 96 s each on one H100.", "HSE06 saddle search and single point, in our DFT code, 4 runs (153 atoms): 27 to 38 s each on one H100.", "r²SCAN relaxation and single point, in our DFT code, 4 runs (153 atoms): 142 to 381 s each on 8 vCPUs (AMD EPYC, AMD EPYC 9755, Intel Xeon).", "HSE06 relaxation and single point, in our DFT code, 4 runs (153 atoms): 21 to 26 s each on one H100.", "the whole cell's rough r²SCAN force constants, by finite differences, in our DFT code, 7 runs (153 atoms): 135 to 238 s each on one H100.", "a rough r²SCAN saddle and its descents, in our DFT code (153 atoms): 662 s on 4 vCPUs (AMD EPYC 9755).", "single points in r²SCAN, HSE06, DD-PBE0, HISS, with the search for lower states, in our DFT code, 2 runs (153 atoms): 45 to 51 s each on one H100."]}